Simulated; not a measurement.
{"series": "A film of wurtzite Al₀.₆₇Sc₀.₃₃N (0001), 8 cation planes thick, at the polar bulk's lattice, between Al(111) electrodes, polarised upwards, with one N moved from the film's outermost layer into the electrode", "what_changes": "the defect's depth, from the bottom", "about": "These values are gathered from the members' own records, and the series may have further members that aren't given here. A pair of members is compared in the methods that have both. The methods disagree on it if two put it in opposite orders, each by more than any stated margin, and it's otherwise too close to tell if one is within that margin. Signs are counted likewise. A percentage is null where the mean size is within the margin. Agreement between methods doesn't show that they're right.", "quantities": [{"quantity": "the energy to make the defect, in eV", "methods_and_checks": ["Each is a shorted, periodic stack at 0 K, relaxed in r²SCAN+rVV10 in VASP from one domain, with interfaces that the learned potential PET-MAD proposed. The other methods are single points on that structure. The electrodes are strained onto the film, by amounts and in cells that can differ between members. An alloy is one ordered arrangement. A stack with an electrode of pure Fe, Co or Ni has collinear spin, and any other has no spin, even if it's magnetic. A defect can trade electrons with the electrodes, and a charged one is then a sheet of charge, which can cost more than a dilute one would. These energies have no measured values to be checked against. Faces of nearly the same energy can have very different barriers, and the search can miss a lower one. Between HfO₂, Hf₀.₅Zr₀.₅O₂ and ZrO₂ on one electrode, beyond the usual shift between those films, 30% of the barriers differed by over 0.25 eV (14% of their mean), and the worst by 2.5 eV, which can reverse the change on switching. So such a difference may come from the face that was found, and not from the film or electrode."], "members": [{"member": "at the bottom face", "note": "There is one in 55 Å², and the emptied site is -0.6 Å above the bottom cation plane and the atom is -3.2 Å above the bottom cation plane. It has doubts on a distorted electrode.", "r²SCAN+rVV10": 1.77, "PBEsol": 1.63, "LDA": 1.67, "RPBE": 1.55}, {"member": "at the top face", "note": "There is one in 55 Å², and the emptied site is 16.9 Å above the bottom cation plane and the atom is 23.1 Å above the bottom cation plane. It has doubts on a distorted electrode.", "r²SCAN+rVV10": 2.66, "PBEsol": 2.38, "LDA": 2.3, "RPBE": 2.54}], "agreement": {"margin": 0.05, "all methods": {"on_each_member's_sign": {"agree": 2, "disagree": 0}, "on_each_pair's_order": {"agree": 1, "disagree": 0}}, "PBEsol against r²SCAN+rVV10": {"on_each_member's_sign": {"agree": 2, "disagree": 0}, "on_each_pair's_order": {"agree": 1, "disagree": 0}, "mean_difference": -0.21, "mean_absolute_difference_as_percent_of_the_mean_size": 9.5, "mean_absolute_difference_in_changes_between_members_as_percent_of_their_mean_size": 15.7}, "LDA against r²SCAN+rVV10": {"on_each_member's_sign": {"agree": 2, "disagree": 0}, "on_each_pair's_order": {"agree": 1, "disagree": 0}, "mean_difference": -0.23, "mean_absolute_difference_as_percent_of_the_mean_size": 10.4, "mean_absolute_difference_in_changes_between_members_as_percent_of_their_mean_size": 29.2}, "RPBE against r²SCAN+rVV10": {"on_each_member's_sign": {"agree": 2, "disagree": 0}, "on_each_pair's_order": {"agree": 1, "disagree": 0}, "mean_difference": -0.17, "mean_absolute_difference_as_percent_of_the_mean_size": 7.7, "mean_absolute_difference_in_changes_between_members_as_percent_of_their_mean_size": 11.2}}}]}